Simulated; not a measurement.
{"series": "Pairs of Si on a site of Hf with a defect on a site of O in zircon-type HfSiO4, at the charge -1", "what_changes": "the partner", "about": "These values are gathered from the members' own records, and the series may have further members that aren't given here. A pair of members is compared in the methods that have both. The methods disagree on it if two put it in opposite orders, each by more than any stated margin, and it's otherwise too close to tell if one is within that margin. Signs are counted likewise. A percentage is null where the mean size is within the margin. Agreement between methods doesn't show that they're right.", "quantities": [{"quantity": "the relaxation volume with the Fermi level tied to the valence band's edge, in Å³", "methods_and_checks": ["Plane-wave PAW DFT, from supercells' stresses, with each method on its own lattice. Against measurements, and as a share of their mean size, HSE06 missed the volumes of 12 dopants in Si, Ge, GaAs and diamond by 20% on average, the pressure shifts of 16 levels in Si, Ge, GaAs and InP by 19%, and the traceless dipoles of 6 defects in Si and diamond by 26%, with every clear sign right. Most of those levels' shifts are largely the band's own. No other host was checked, and so no oxide or nitride."], "members": [{"member": "F on a site of O", "HSE06": 9.0, "DD-r²SCAN": 8.6, "r²SCAN": 8.8}, {"member": "N on a site of O", "HSE06": -4.4, "DD-r²SCAN": -4.8, "r²SCAN": -4.6}, {"member": "a vacancy of O", "HSE06": -0.4, "DD-r²SCAN": -0.6, "r²SCAN": -0.8}], "agreement": {"margin": 0.7, "all methods": {"on_each_member's_sign": {"agree": 2, "disagree": 0, "too_close_to_tell": 1}, "on_each_pair's_order": {"agree": 3, "disagree": 0}}, "DD-r²SCAN against HSE06": {"on_each_member's_sign": {"agree": 2, "disagree": 0, "too_close_to_tell": 1}, "on_each_pair's_order": {"agree": 3, "disagree": 0}, "mean_difference": -0.333, "mean_absolute_difference_as_percent_of_the_mean_size": 7.2, "mean_absolute_difference_in_changes_between_members_as_percent_of_their_mean_size": 1.5}, "r²SCAN against HSE06": {"on_each_member's_sign": {"agree": 2, "disagree": 0, "too_close_to_tell": 1}, "on_each_pair's_order": {"agree": 3, "disagree": 0}, "mean_difference": -0.267, "mean_absolute_difference_as_percent_of_the_mean_size": 5.8, "mean_absolute_difference_in_changes_between_members_as_percent_of_their_mean_size": 1.5}}}]}